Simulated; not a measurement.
{"series": "The 180° wall on (10-10), the zigzag inversion boundary IDB*, in AlN alloyed with Sc and B in the ratio 1:1, in arrangement 1", "what_changes": "the share of its Al that is replaced", "about": "These values are gathered from the members' own records, and the series may have further members that aren't given here. A pair of members is compared in the methods that have both. The methods disagree on it if two put it in opposite orders, each by more than any stated margin, and it's otherwise too close to tell if one is within that margin. Signs are counted likewise. A percentage is null where the mean size is within the margin. Agreement between methods doesn't show that they're right.", "quantities": [{"quantity": "the wall's energy, in mJ/m²", "methods_and_checks": ["Plane-wave PAW DFT at 0 K in the DFT code. The structures are r²SCAN+rVV10's, and the other methods are single points on those, scaled to their own lattices. No directly measured wall energy was found to check these against."], "members": [{"member": "7.4%", "r²SCAN+rVV10": 242.0, "r²SCAN": 230.0, "PBEsol": 237.0, "LDA": 249.0, "HSE06": 232.0}, {"member": "16.7%", "note": "As those two cells relaxed, 2 of their 108 rows moved by over a third of a reversal, so the walls aren't all flat.", "r²SCAN+rVV10": 251.0, "r²SCAN": 239.0, "PBEsol": 251.0, "LDA": 265.0, "HSE06": 243.0}], "agreement": {"margin": 10.0, "all methods": {"on_each_member's_sign": {"agree": 2, "disagree": 0}, "on_each_pair's_order": {"agree": 0, "disagree": 0, "too_close_to_tell": 1}}, "r²SCAN against r²SCAN+rVV10": {"on_each_member's_sign": {"agree": 2, "disagree": 0}, "on_each_pair's_order": {"agree": 0, "disagree": 0, "too_close_to_tell": 1}, "mean_difference": -12.0, "mean_absolute_difference_as_percent_of_the_mean_size": 4.9, "mean_absolute_difference_in_changes_between_members_as_percent_of_their_mean_size": null}, "PBEsol against r²SCAN+rVV10": {"on_each_member's_sign": {"agree": 2, "disagree": 0}, "on_each_pair's_order": {"agree": 0, "disagree": 0, "too_close_to_tell": 1}, "mean_difference": -2.5, "mean_absolute_difference_as_percent_of_the_mean_size": 1.0, "mean_absolute_difference_in_changes_between_members_as_percent_of_their_mean_size": null}, "LDA against r²SCAN+rVV10": {"on_each_member's_sign": {"agree": 2, "disagree": 0}, "on_each_pair's_order": {"agree": 0, "disagree": 0, "too_close_to_tell": 1}, "mean_difference": 10.5, "mean_absolute_difference_as_percent_of_the_mean_size": 4.3, "mean_absolute_difference_in_changes_between_members_as_percent_of_their_mean_size": null}, "HSE06 against r²SCAN+rVV10": {"on_each_member's_sign": {"agree": 2, "disagree": 0}, "on_each_pair's_order": {"agree": 0, "disagree": 0, "too_close_to_tell": 1}, "mean_difference": -9.0, "mean_absolute_difference_as_percent_of_the_mean_size": 3.7, "mean_absolute_difference_in_changes_between_members_as_percent_of_their_mean_size": null}}}, {"quantity": "the mean barrier to one step of the wall, in mJ/m²", "methods_and_checks": ["Plane-wave PAW DFT at 0 K in the DFT code. The structures are r²SCAN+rVV10's, and the other methods are single points on those, scaled to their own lattices. These barriers are for a periodic cell, and none has been checked against a measurement. In AlN eight defects' effects on one changed by 100% of their mean size, on average, in a cell of twice the area. The wall was held flat, so that all the rows of atoms in one plane reverse together. A wall that moves row by row meets lower barriers."], "members": [{"member": "7.4%", "r²SCAN+rVV10": 522.0, "r²SCAN": 521.0, "PBEsol": 478.0, "LDA": 504.0, "HSE06": 516.0}, {"member": "16.7%", "note": "As those two cells relaxed, 2 of their 108 rows moved by over a third of a reversal, so the walls aren't all flat.", "r²SCAN+rVV10": 506.0, "r²SCAN": 506.0, "PBEsol": 460.0, "LDA": 478.0, "HSE06": 503.0}], "agreement": {"margin": 10.0, "all methods": {"on_each_member's_sign": {"agree": 2, "disagree": 0}, "on_each_pair's_order": {"agree": 1, "disagree": 0}}, "r²SCAN against r²SCAN+rVV10": {"on_each_member's_sign": {"agree": 2, "disagree": 0}, "on_each_pair's_order": {"agree": 1, "disagree": 0}, "mean_difference": -0.5, "mean_absolute_difference_as_percent_of_the_mean_size": 0.1, "mean_absolute_difference_in_changes_between_members_as_percent_of_their_mean_size": 6.2}, "PBEsol against r²SCAN+rVV10": {"on_each_member's_sign": {"agree": 2, "disagree": 0}, "on_each_pair's_order": {"agree": 1, "disagree": 0}, "mean_difference": -45.0, "mean_absolute_difference_as_percent_of_the_mean_size": 8.8, "mean_absolute_difference_in_changes_between_members_as_percent_of_their_mean_size": 12.5}, "LDA against r²SCAN+rVV10": {"on_each_member's_sign": {"agree": 2, "disagree": 0}, "on_each_pair's_order": {"agree": 1, "disagree": 0}, "mean_difference": -23.0, "mean_absolute_difference_as_percent_of_the_mean_size": 4.5, "mean_absolute_difference_in_changes_between_members_as_percent_of_their_mean_size": 62.5}, "HSE06 against r²SCAN+rVV10": {"on_each_member's_sign": {"agree": 2, "disagree": 0}, "on_each_pair's_order": {"agree": 1, "disagree": 0}, "mean_difference": -4.5, "mean_absolute_difference_as_percent_of_the_mean_size": 0.9, "mean_absolute_difference_in_changes_between_members_as_percent_of_their_mean_size": 18.8}}}]}